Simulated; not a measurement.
{"material": "amorphous Mg₄₃Al₃₀Si₂₇ oxide", "family": "silicate, aluminate and oxynitride glasses", "design": {"Al": 30, "Mg": 43, "Sr": 0, "La": 0, "Y": 0, "Sc": 0, "Ta": 0, "Ti": 0, "nitrogen": 0}, "nominal_atomic_percent": {"Mg": 17.77, "Al": 12.4, "Si": 11.16, "O": 58.68}, "method": "One small cell of this glass, which a learned potential quenched from the melt. r²SCAN in the DFT code relaxed the atoms without spin, in a cell whose volume the potential had set, and HSE06 was run on the result. A gap lies between a cell's highest filled and lowest empty levels at Γ, so tail and defect states count. The formation energy is from the elements' crystals and O₂ and N₂ molecules, with no correction. The quench is many orders of magnitude faster than any real melt's, and the glass has no hydrogen or pores, so a deposited film may be denser or lighter. This composition may crystallise or unmix when it is really melted.", "check_against_measurements": "None of these values has been checked against measurements.", "atoms_in_the_cell": {"Al": 10, "Mg": 15, "O": 48, "Si": 9}, "shows_crystalline_order": false, "formation_energy_ev_per_atom": -2.957, "r2scan_gap_ev": 3.898, "hse06_gap_ev": 4.978, "relaxation": {"converged": true, "steps": 6, "energy_change_ev": -0.096, "largest_force_left_ev_per_angstrom": 0.025}, "structure_from_the_learned_potential": {"cubic_cell_side_angstrom": 10.005, "positions_angstrom": {"Al": [[1.263, 4.786, 2.265], [1.182, 6.925, 7.227], [9.133, 6.916, 9.511], [7.676, 4.342, 8.959], [8.029, 9.037, 3.612], [5.118, 2.287, 6.778], [2.896, 4.769, 7.211], [2.519, 3.306, 4.602], [5.767, 9.607, 5.176], [3.397, 5.136, 0.15]], "Mg": [[1.067, 0.332, 8.016], [1.618, 1.556, 1.944], [9.86, 4.779, 6.154], [3.839, 8.638, 2.374], [8.341, 7.453, 6.111], [5.833, 6.815, 3.61], [8.301, 5.502, 3.616], [0.56, 3.95, 9.149], [4.766, 7.41, 6.642], [3.138, 0.325, 4.906], [3.887, 3.04, 2.321], [8.68, 0.281, 0.366], [0.688, 7.424, 3.927], [5.866, 9.916, 8.252], [6.751, 2.311, 4.174]], "O": [[0.108, 5.845, 2.972], [8.986, 1.336, 6.052], [9.482, 9.02, 4.692], [6.996, 0.32, 4.158], [1.804, 8.427, 8.175], [1.761, 4.786, 0.608], [0.38, 7.66, 0.501], [3.483, 4.026, 8.759], [4.632, 4.597, 1.205], [4.794, 0.965, 5.693], [8.041, 5.349, 5.738], [2.831, 1.823, 3.625], [9.448, 7.347, 7.832], [7.631, 7.426, 4.093], [6.685, 5.346, 2.586], [1.823, 8.511, 2.696], [4.402, 8.688, 8.197], [1.437, 0.319, 5.959], [1.172, 4.997, 7.595], [0.474, 3.163, 2.251], [0.057, 1.234, 3.743], [3.405, 3.467, 6.122], [5.777, 2.854, 2.616], [8.114, 9.109, 1.892], [6.75, 1.527, 7.499], [6.482, 4.977, 7.82], [3.04, 6.477, 6.891], [5.609, 8.052, 1.898], [2.708, 4.445, 3.272], [8.347, 3.398, 3.845], [1.647, 2.148, 8.638], [3.154, 2.135, 0.752], [4.421, 8.723, 4.344], [6.457, 8.645, 6.481], [7.525, 7.305, 0.081], [6.127, 3.392, 5.769], [6.697, 9.779, 9.999], [9.087, 5.184, 9.532], [0.482, 6.657, 5.634], [9.145, 0.662, 8.525], [4.337, 1.687, 8.288], [6.991, 3.666, 0.387], [2.825, 9.0, 0.483], [0.75, 3.433, 4.947], [3.508, 6.732, 9.642], [5.521, 5.987, 5.476], [0.577, 0.236, 0.987], [8.735, 3.215, 7.957]], "Si": [[6.15, 4.141, 1.665], [9.82, 2.86, 3.706], [6.864, 8.471, 0.951], [3.169, 2.394, 9.155], [8.36, 1.675, 7.532], [1.279, 8.79, 1.158], [6.519, 4.929, 6.191], [0.038, 0.46, 5.19], [3.174, 8.17, 9.057]]}}, "structure_relaxed_by_dft": {"cubic_cell_side_angstrom": 10.005, "positions_angstrom": {"Al": [[1.246, 4.806, 2.243], [1.19, 6.946, 7.247], [9.135, 6.896, 9.538], [7.685, 4.348, 8.988], [8.013, 9.018, 3.617], [5.168, 2.239, 6.806], [2.884, 4.776, 7.19], [2.499, 3.337, 4.579], [5.75, 9.583, 5.179], [3.399, 5.155, 0.142]], "Mg": [[1.072, 0.352, 8.0], [1.619, 1.589, 1.923], [9.896, 4.817, 6.116], [3.858, 8.663, 2.351], [8.371, 7.437, 6.118], [5.824, 6.786, 3.63], [8.3, 5.507, 3.599], [0.572, 3.957, 9.128], [4.814, 7.343, 6.737], [3.131, 0.344, 4.898], [3.878, 3.07, 2.297], [8.677, 0.235, 0.362], [0.697, 7.436, 3.924], [5.975, 9.784, 8.224], [6.728, 2.295, 4.161]], "O": [[0.106, 5.861, 2.976], [8.976, 1.349, 6.062], [9.461, 9.032, 4.699], [6.968, 0.301, 4.149], [1.812, 8.459, 8.185], [1.765, 4.798, 0.597], [0.388, 7.67, 0.522], [3.484, 4.052, 8.744], [4.625, 4.621, 1.209], [4.798, 0.967, 5.677], [8.068, 5.325, 5.718], [2.817, 1.839, 3.612], [9.456, 7.317, 7.858], [7.616, 7.417, 4.125], [6.683, 5.349, 2.586], [1.832, 8.535, 2.702], [4.419, 8.683, 8.216], [1.418, 0.329, 5.936], [1.163, 5.01, 7.578], [0.468, 3.173, 2.234], [0.029, 1.243, 3.728], [3.369, 3.497, 6.086], [5.751, 2.864, 2.619], [8.135, 9.062, 1.897], [6.758, 1.466, 7.519], [6.522, 5.008, 7.828], [3.047, 6.488, 6.907], [5.617, 8.026, 1.913], [2.693, 4.465, 3.247], [8.318, 3.379, 3.794], [1.636, 2.163, 8.638], [3.15, 2.155, 0.734], [4.39, 8.755, 4.314], [6.436, 8.622, 6.487], [7.517, 7.261, 0.087], [6.152, 3.369, 5.799], [6.718, 9.738, 0.002], [9.105, 5.162, 9.581], [0.497, 6.707, 5.644], [9.145, 0.625, 8.516], [4.31, 1.694, 8.272], [6.968, 3.657, 0.391], [2.833, 9.039, 0.493], [0.727, 3.465, 4.899], [3.478, 6.763, 9.669], [5.543, 5.969, 5.505], [0.575, 0.248, 1.0], [8.721, 3.193, 7.997]], "Si": [[6.136, 4.147, 1.672], [9.794, 2.866, 3.679], [6.87, 8.433, 0.963], [3.163, 2.418, 9.136], [8.36, 1.666, 7.554], [1.283, 8.804, 1.165], [6.557, 4.912, 6.201], [0.01, 0.477, 5.175], [3.174, 8.2, 9.07]]}}, "run_times": ["a learned potential's quench at 7 K/ps in LAMMPS, 4 melts to a run, 4 runs (399 to 404 atoms): 3,877 to 3,946 s each on 4 vCPUs (AMD EPYC).", "a learned potential's quench of 6 small cells in LAMMPS (80 atoms): 199 s on 4 vCPUs (AMD EPYC).", "r²SCAN relaxation, 6 runs (80 to 82 atoms): 16 to 44 s each on 16 vCPUs (AMD EPYC, Intel Xeon).", "r²SCAN single point, 6 runs (80 to 82 atoms): 5 to 19 s each on 16 vCPUs (AMD EPYC, Intel Xeon).", "HSE06 single point, 6 runs (80 to 82 atoms): 14 to 23 s each on 16 vCPUs (AMD EPYC, Intel Xeon)."]}